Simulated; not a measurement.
{"series": "Adsorption of W(CO)6 on fluorinated crystalline oxides", "what_changes": "the oxide", "about": "These values are gathered from the members' own records, and the series may have further members that aren't given here. A pair of members is compared in the methods that have both. The methods disagree on it if two put it in opposite orders, each by more than any stated margin, and it's otherwise too close to tell if one is within that margin. Signs are counted likewise. A percentage is null where the mean size is within the margin. Agreement between methods doesn't show that they're right.", "quantities": [{"quantity": "adsorption energy, in eV", "methods_and_checks": ["Plane-wave PAW DFT, with one adsorbate in a periodic slab's cell. A learned potential proposed the poses, r²SCAN+rVV10 relaxed the best, and the other functionals took its lowest structure, which they relaxed again on metals and left as it was elsewhere, so another form may be lower in them. Each value is for the lowest structure found in which the adsorbate stays whole, counted from the clean slab and the free adsorbate, and is negative for binding. A member that reacted in every start, or in effect in its lowest structure, is missing. Reactions weren't searched for and no barrier was calculated, so a member with no remark on a lower product may be only metastable too. Members can also differ in their cell, as each one's coverage shows, and unlike surfaces in their slab's thickness and in how fully they're ended."], "members": [{"member": "fluorinated α-Al₂O₃(0001), with 15.3 bridging F per nm²", "note": "0.7 per nm²; no bond to the surface; its class is unchecked against measurements", "r²SCAN+rVV10": -0.4, "rev-vdW-DF2": -0.3, "RPBE-D3": -0.39, "HSE06-D3": -0.49, "ωB97M-V": -0.41}, {"member": "α-cristobalite SiO₂(101) with 4.9 F per nm²", "note": "0.6 per nm²; no bond to the surface; its class is unchecked against measurements", "r²SCAN+rVV10": -0.53, "rev-vdW-DF2": -0.4, "RPBE-D3": -0.45, "HSE06-D3": -0.57, "ωB97M-V": -0.54}, {"member": "fluorinated anatase TiO₂(101), with 5.2 terminal F and 5.2 bridging F per nm²", "note": "0.9 per nm²; no bond to the surface; its class is unchecked against measurements; its own record has a doubt", "r²SCAN+rVV10": -0.52, "rev-vdW-DF2": -0.36, "RPBE-D3": -0.45, "HSE06-D3": -0.62}, {"member": "fluorinated wurtzite ZnO(10-10), with 11.9 F per nm²", "note": "0.7 per nm²; no bond to the surface; counted from a metastable form of the clean slab; its class is unchecked against measurements", "r²SCAN+rVV10": -0.76, "rev-vdW-DF2": -0.45, "RPBE-D3": -0.54, "HSE06-D3": -0.71, "ωB97M-V": -0.75}, {"member": "fluorinated β-Ga₂O₃(010), with 2.9 terminal F and 8.7 bridging F per nm²", "note": "0.7 per nm²; O partly bonded to the surface's Ga at 2.35 Å; counted from a metastable form of the clean slab; its class is unchecked against measurements", "r²SCAN+rVV10": -1.1, "rev-vdW-DF2": -0.74, "RPBE-D3": -0.54, "HSE06-D3": -0.95, "ωB97M-V": -1.1}, {"member": "fluorinated bixbyite Y₂O₃(111), with 3.1 bridging F per nm²", "note": "0.5 per nm²; O bonded to the surface's Y at 2.35 Å; its class is unchecked against measurements", "r²SCAN+rVV10": -1.3, "rev-vdW-DF2": -0.87, "RPBE-D3": -0.35, "HSE06-D3": -1.38, "ωB97M-V": -1.19}, {"member": "fluorinated monoclinic ZrO₂(-111), with 18.0 F per nm²", "note": "0.8 per nm²; O bonded to the surface's Zr at 2.48 Å, with 1 Zr–F bond of the slab opened; counted from a metastable form of the clean slab; its class is unchecked against measurements", "r²SCAN+rVV10": -0.69, "rev-vdW-DF2": -0.48, "RPBE-D3": -0.38, "HSE06-D3": -0.84, "ωB97M-V": -0.74}, {"member": "fluorinated bixbyite In₂O₃(111), with 3.4 bridging F per nm²", "note": "0.6 per nm²; O partly bonded to the surface's In at 2.60 Å; its class is unchecked against measurements", "r²SCAN+rVV10": -0.72, "rev-vdW-DF2": -0.47, "RPBE-D3": -0.53, "HSE06-D3": -0.81, "ωB97M-V": -0.74}, {"member": "fluorinated rutile SnO₂(110), with 4.7 terminal F and 4.7 bridging F per nm²", "note": "0.8 per nm²; no bond to the surface; its class is unchecked against measurements; its own record has a doubt", "r²SCAN+rVV10": -0.74, "rev-vdW-DF2": -0.69, "RPBE-D3": -0.67, "HSE06-D3": -0.68}, {"member": "fluorinated monoclinic HfO₂(-111), with 18.3 F per nm²", "note": "0.8 per nm²; O bonded to the surface's Hf at 2.43 Å, with 1 Hf–F bond of the slab opened; counted from a metastable form of the clean slab; its class is unchecked against measurements", "r²SCAN+rVV10": -0.72, "rev-vdW-DF2": -0.45, "RPBE-D3": -0.34, "HSE06-D3": -0.83, "ωB97M-V": -0.74}], "agreement": {"margin": 0.05, "all methods": {"on_each_member's_sign": {"agree": 10, "disagree": 0}, "on_each_pair's_order": {"agree": 15, "disagree": 16, "too_close_to_tell": 14}}, "rev-vdW-DF2 against r²SCAN+rVV10": {"on_each_member's_sign": {"agree": 10, "disagree": 0}, "on_each_pair's_order": {"agree": 31, "disagree": 0, "too_close_to_tell": 14}, "mean_difference": 0.227, "mean_absolute_difference_as_percent_of_the_mean_size": 30.3, "mean_absolute_difference_in_changes_between_members_as_percent_of_their_mean_size": 48.4}, "RPBE-D3 against r²SCAN+rVV10": {"on_each_member's_sign": {"agree": 10, "disagree": 0}, "on_each_pair's_order": {"agree": 17, "disagree": 11, "too_close_to_tell": 17}, "mean_difference": 0.284, "mean_absolute_difference_as_percent_of_the_mean_size": 38.0, "mean_absolute_difference_in_changes_between_members_as_percent_of_their_mean_size": 105.2}, "HSE06-D3 against r²SCAN+rVV10": {"on_each_member's_sign": {"agree": 10, "disagree": 0}, "on_each_pair's_order": {"agree": 34, "disagree": 1, "too_close_to_tell": 10}, "mean_difference": -0.04, "mean_absolute_difference_as_percent_of_the_mean_size": 12.3, "mean_absolute_difference_in_changes_between_members_as_percent_of_their_mean_size": 35.7}, "ωB97M-V against r²SCAN+rVV10": {"on_each_member's_sign": {"agree": 8, "disagree": 0}, "on_each_pair's_order": {"agree": 22, "disagree": 0, "too_close_to_tell": 6}, "mean_difference": 0.00125, "mean_absolute_difference_as_percent_of_the_mean_size": 3.7, "mean_absolute_difference_in_changes_between_members_as_percent_of_their_mean_size": 14.2}}}]}